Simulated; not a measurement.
{"formula": "HfTi2Se", "space_group": "Cmcm", "property": "orbital make-up of the electronic states", "method": {"name": "r²SCAN, with Löwdin's projections of the states", "program": "our DFT code", "known_error": "In our tests on 61 crystals, our DFT code and VASP agreed within 0.05 eV on a centre and 1 point on a share nine times in ten, but another choice of orbitals often changes a share by 10 to 60% of itself, and typically moves a centre by 0.1 eV, or by 0.3 for an early metal's d and 0.7 for a metal's p."}, "notes": ["Our DFT code projects the states on free atoms' orbitals, made orthogonal by Löwdin's method, and our own script averages over energy, so counts and shares are approximate.", "A shell's centre is the mean energy of the middle 80% of its filled states, over all its element's atoms, and its marks are the means around their 10% and 90% points. Its count includes its share of the bonds, so a formally empty shell has one too.", "Energies are from the Fermi level, and states are counted down to −17 eV. A shell may have gaps between its marks, so its centre is a mean and needn't be a level. Weight in a distant band can pull a mark far out, and the centre too.", "Densities of states are of both spins, and are converged to about 5%, except beside narrow peaks and in dips. Those at the Fermi level are averaged over about 0.1 eV, so beside a steep edge they take in its tail.", "The rest of the states lies in shells that aren't named, such as most elements' outer s, or in no orbital, as between the atoms. Most metals' empty p shells aren't projected on, so their neighbours' counts and shares take in part of that weight.", "These states are calculated without spin–orbit coupling, which would split Hf 5d and Se 4p."], "structure": {"cell": {"a": 3.528, "b": 9.822, "c": 8.025}, "sites": [["Hf", "4c", 0, 0.051, 0.25], ["Ti", "8f", 0, 0.3607, 0.0423], ["Se", "4c", 0, 0.7677, 0.25]], "relaxed_in": "r²SCAN", "starting_structure": "a guess, made by putting other elements into another crystal's structure, and relaxing or resizing it with learned potentials"}, "values": {"filled_shells": {"Hf 5d": {"electrons_per_atom": 3.3, "centre_eV": -2.07, "lower_mark_eV": -6.8, "upper_mark_eV": -0.6}, "Ti 3d": {"electrons_per_atom": 3.0, "centre_eV": -1.52, "lower_mark_eV": -5.1, "upper_mark_eV": -0.4}, "Se 4p": {"electrons_per_atom": 4.4, "centre_eV": -6.22, "lower_mark_eV": -7.4, "upper_mark_eV": -4.2}}, "states_at_the_fermi_level_per_eV_per_atom": 0.57, "mean_states_per_eV_per_atom_in_ranges_from_the_fermi_level": {"−1.5 to 0 eV": 0.94, "−0.3 to 0 eV": 0.5, "0 to 0.3 eV": 0.83, "0 to 1.5 eV": 0.87}, "shares_at_the_fermi_level_percent": {"Ti 3d": 74, "Hf 5d": 18, "Se 4p": 1, "the rest": 8}, "states_at_the_fermi_level_per_eV_per_atom_of_its_element": {"Hf 5d": 0.41, "Ti 3d": 0.85, "Se 4p": 0.023}}, "ground_state": {"method": "r²SCAN", "program": "our DFT code", "energy_above_hull_meV_per_atom": 0, "magnetic_order": "none"}, "notes_on_the_results": {"notes": ["Within 1.5 eV of the Fermi level the density of states, per eV and atom and averaged over about 0.1 eV, is highest (1.35) at −1.35 eV. It stays above half of that from −2.12 to −0.33 eV, which reaches beyond those 1.5 eV. Within 1.5 eV of the Fermi level it is lowest (0.49) at −0.10 eV."]}, "run_times": {"this_property": ["Our DFT code, r²SCAN single point with density of states (8 atoms, 605 k-points, 3,200-point k-mesh for the density of states): 33 s on 16 vCPUs (AMD EPYC)."]}}